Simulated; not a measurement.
{"material": "amorphous Sb₂₄Ge₂₁Si₈Se₄₇", "family": "chalcogenide glasses", "design": {"Ge": 21, "As": 0, "Sb": 24, "Si": 8, "Ga": 0, "chalcogens": {"Se": 100}}, "nominal_atomic_percent": {"Sb": 24, "Ge": 21, "Si": 8, "Se": 47.0}, "method": "One small cell of this glass, which a learned potential quenched from the melt. r²SCAN-D3 in the DFT code relaxed the atoms without spin, in a cell whose volume the potential had set, and HSE06 was run on the result. A gap lies between a cell's highest filled and lowest empty levels at Γ. The gap without tail states leaves about four orbitals per hundred atoms out of each band. The formation energy is from the elements' crystals, with no correction. The quench is many orders of magnitude faster than any real melt's, and the glass has no hydrogen or pores, so a deposited film may be denser or lighter. This composition may crystallise or unmix when it is really melted. In tests r²SCAN-D3 lowered the potential's resting cells by 20 to 75 meV/atom, so the potential's structures are approximate.", "check_against_measurements": "None of these values has been checked against measurements.", "atoms_in_the_cell": {"Ge": 16, "Sb": 18, "Se": 37, "Si": 7}, "shows_crystalline_order": false, "formation_energy_ev_per_atom": -0.157, "r2scan_gap_ev": 0.893, "r2scan_gap_without_tail_states_ev": 1.438, "hse06_gap_ev": 1.173, "hse06_gap_without_tail_states_ev": 1.788, "relaxation": {"converged": true, "steps": 17, "energy_change_ev": -2.706, "largest_force_left_ev_per_angstrom": 0.053}, "structure_from_the_learned_potential": {"cubic_cell_side_angstrom": 13.247, "positions_angstrom": {"Ge": [[5.408, 3.989, 6.458], [10.127, 3.932, 9.095], [13.099, 4.937, 1.863], [8.748, 1.771, 9.264], [2.003, 12.281, 2.211], [0.475, 11.81, 11.708], [10.344, 5.06, 11.253], [7.262, 5.495, 1.105], [9.847, 2.336, 5.989], [6.387, 0.194, 6.908], [11.753, 1.694, 11.111], [3.399, 5.596, 8.567], [1.068, 8.863, 0.851], [1.099, 1.918, 0.705], [12.517, 7.066, 0.568], [11.456, 11.583, 8.979]], "Sb": [[12.19, 2.07, 2.357], [2.953, 3.094, 7.135], [12.506, 12.421, 2.698], [8.333, 0.238, 0.234], [3.648, 10.426, 7.434], [1.161, 4.644, 11.015], [10.428, 12.133, 6.525], [12.963, 2.293, 5.138], [7.747, 12.719, 4.402], [8.899, 11.308, 2.029], [2.411, 8.478, 10.407], [10.195, 7.764, 1.682], [3.732, 0.18, 7.636], [2.511, 2.42, 4.338], [10.132, 12.8, 11.115], [13.171, 12.708, 5.482], [12.434, 6.771, 11.19], [8.794, 8.315, 12.409]], "Se": [[1.775, 4.234, 0.356], [6.219, 12.346, 12.555], [7.304, 12.411, 8.963], [3.054, 7.488, 1.112], [5.63, 5.952, 7.795], [9.975, 4.664, 5.237], [10.488, 9.441, 9.474], [7.191, 8.18, 3.482], [8.107, 5.876, 11.736], [12.06, 6.725, 7.426], [6.673, 3.062, 0.983], [3.782, 7.618, 4.902], [3.151, 0.956, 1.271], [1.982, 7.451, 8.042], [3.479, 6.011, 11.004], [4.83, 10.663, 2.646], [0.853, 9.314, 3.236], [7.279, 2.503, 7.145], [10.876, 3.219, 12.732], [6.335, 8.69, 13.137], [0.584, 11.232, 9.396], [5.584, 0.759, 3.611], [8.931, 1.765, 3.632], [1.194, 5.559, 3.834], [9.584, 5.292, 1.924], [0.808, 1.037, 11.643], [11.664, 11.333, 12.746], [12.201, 2.774, 8.994], [8.561, 7.187, 7.5], [5.986, 10.229, 6.257], [6.032, 4.548, 4.189], [2.251, 10.863, 12.994], [2.687, 13.013, 4.738], [7.077, 2.374, 10.903], [3.938, 0.506, 10.232], [10.676, 9.693, 5.603], [4.6, 9.681, 9.705]], "Si": [[2.251, 7.5, 3.219], [6.772, 2.634, 3.202], [10.496, 8.402, 7.462], [5.329, 9.198, 4.329], [6.797, 9.748, 1.84], [10.111, 5.538, 7.302], [6.161, 0.306, 10.623]]}}, "structure_relaxed_by_dft": {"cubic_cell_side_angstrom": 13.247, "positions_angstrom": {"Ge": [[5.487, 3.961, 6.736], [10.032, 3.988, 8.973], [13.083, 4.893, 1.881], [8.597, 1.978, 9.287], [2.224, 11.97, 2.478], [0.304, 11.708, 11.664], [10.432, 5.136, 11.093], [7.411, 5.636, 1.092], [10.217, 2.26, 5.882], [6.282, 13.212, 7.134], [11.625, 1.67, 10.984], [3.053, 5.768, 8.027], [1.069, 8.754, 0.886], [1.005, 1.789, 0.712], [12.569, 7.048, 0.533], [11.228, 11.752, 8.697]], "Sb": [[11.982, 1.455, 2.115], [3.001, 2.956, 7.139], [12.656, 11.974, 2.592], [8.39, 0.408, 0.314], [3.688, 10.484, 7.56], [0.946, 4.576, 11.045], [10.258, 12.068, 6.037], [12.828, 1.977, 4.791], [7.927, 12.497, 4.343], [9.144, 11.368, 1.937], [2.173, 8.693, 10.209], [10.321, 7.88, 1.706], [3.64, 0.305, 7.965], [2.787, 2.167, 4.324], [9.919, 12.851, 10.925], [13.108, 12.439, 5.412], [12.417, 6.902, 11.147], [8.982, 8.444, 12.385]], "Se": [[1.72, 4.162, 0.294], [6.106, 12.719, 12.938], [6.971, 12.332, 9.383], [3.164, 7.558, 1.008], [5.482, 5.991, 7.933], [10.215, 4.584, 5.139], [10.127, 9.654, 9.215], [7.44, 8.253, 3.633], [8.232, 5.992, 11.735], [12.101, 6.872, 7.328], [6.797, 3.177, 1.237], [3.922, 7.525, 4.826], [3.016, 0.787, 1.291], [2.25, 8.134, 7.639], [3.16, 5.805, 10.532], [5.102, 10.733, 2.829], [0.82, 9.039, 3.276], [7.292, 2.32, 7.179], [11.037, 3.355, 12.603], [6.548, 8.889, 13.195], [0.596, 10.975, 9.441], [5.366, 1.246, 4.112], [8.877, 1.69, 3.761], [1.387, 5.44, 3.75], [9.723, 5.374, 1.805], [0.657, 0.925, 11.562], [11.467, 11.452, 12.679], [12.082, 2.663, 8.857], [8.579, 7.094, 7.326], [6.043, 9.822, 6.54], [6.338, 4.77, 4.603], [2.015, 10.729, 12.997], [2.717, 12.861, 4.957], [7.016, 2.557, 11.011], [3.795, 0.812, 10.549], [10.793, 9.617, 5.421], [4.419, 9.958, 9.977]], "Si": [[2.399, 7.369, 3.15], [6.761, 2.86, 3.476], [10.422, 8.452, 7.333], [5.499, 9.139, 4.435], [7.054, 9.829, 1.961], [10.238, 5.538, 7.157], [5.993, 0.508, 10.892]]}}, "run_times": ["a learned potential's quench at 0.5 K/ps in LAMMPS, 4 melts to a run, 4 runs (400 atoms): 4,452 to 5,730 s each on 4 vCPUs (AMD EPYC, Intel Xeon).", "a learned potential's quench of 6 small cells in LAMMPS (81 atoms): 245 s on 4 vCPUs (AMD EPYC).", "r²SCAN-D3 relaxation, 6 runs (78 to 83 atoms): 204 to 370 s each on 16 vCPUs (AMD EPYC, Intel Xeon).", "r²SCAN-D3 single point, 6 runs (78 to 83 atoms): 9 to 61 s each on 16 vCPUs (AMD EPYC, Intel Xeon).", "HSE06 single point, 6 runs (78 to 83 atoms): 27 to 50 s each on 16 vCPUs (AMD EPYC, Intel Xeon)."]}